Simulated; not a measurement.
{"material": "Fm-3m Pd(111) on P6₃/mmc Na₃As(0001)", "family": "metals on semiconductors and insulators", "design": {"substrate": "Na3As", "film": "Pd", "fit": 1}, "method": "One abrupt interface between two stoichiometric slabs in vacuum, at 0 K, with the film strained to the substrate. Indices are on the axes of each space group's standard setting. Each crystal was relaxed beforehand in r²SCAN+rVV10 in VASP. The learned potential PET-MAD ranked its faces and endings, and with D3 chose the arrangement, and but for magnetic metals and some other magnets set the film's thinning and inner displacements and each slab's far face, which DFT holds as they are. r²SCAN+rVV10 in our DFT code (PAW, 480 eV, dipole correction) relaxed up to 6 Å on each side of the interface, and the same atoms of each slab alone, for up to three pairs of endings. The values are those of the pair with the highest work of separation less the cost of its two cuts, which is the potential's less what the bare slabs gain in DFT. Band edges are those of the unstrained bulk crystals in HSE06, plus any spin–orbit shift from r²SCAN in VASP, lined up by the atoms' potentials in each slab's middle, and followed to the interface along any field there.", "check_against_measurements": {"summary": "The barriers were compared with published measurements on 249 pairs, whatever face was measured and with a pair's two barriers related by its measured gap, and were 0.45 eV off for electrons and 0.53 for holes (root mean square), with the largest misses on wide gaps. Their differences between two substrates under one metal beat predicting none, though for electrons only narrowly without the gaps of over 5 eV, but those between two metals on one substrate didn't: they were 0.44 eV off against 0.38, though 70% of those measured at 0.2 eV or more had the right sign. The works were compared with those of 62 pairs, mostly from liquid drops on ceramics or glass and then raised by 28% (the median by which the solid metals' calculated surface energies exceed their liquids' measured surface tensions), and were 0.76 J/m² too high on average, most of all on nitrides, SiC and diamond, and their differences were worse than predicting none (1.04 against 0.54 J/m²). The dipole is unchecked. Where two metals' barriers were calculated to differ by 0.65 eV or more, the measured difference was typically a third of that, so a ranking of metals is the calculation's, and may not hold in real contacts. The 25 electron barriers that were calculated at 0.6 eV or less, with 1.5 eV or more for holes, were 0.5 eV too low on average. About a fifth of the library was added after this comparison: most of its magnets, ordered alloys and semimetals, every crystal of over 24 atoms, and those with Pr, Nd or a noble gas. Eleven electron barriers with those metals, seven of them Cr's, were then 0.77 eV off, or 0.43 without Cr on BN, which was 2.2 eV too low. Three more were stopped unfinished.", "properties": {"electron barrier": {"bar": "missed, with an error in a change of substrate of 0.63 eV, against a bar of 0.40 and 1.31 for predicting no change", "least_change_taken_as_resolved": "0.65 eV"}, "hole barrier": {"bar": "missed, with an error in a change of substrate of 0.80 eV, against a bar of 0.40 and 1.71 for predicting no change", "least_change_taken_as_resolved": "0.8 eV"}}, "failed": {"a barrier's change between two metals on one substrate": "an error of 0.44 eV, against a bar of 0.40 and 0.38 for predicting no change", "work of separation": "an error in a change of 1.04 J/m², against a bar of 0.45 and 0.54 for predicting no change"}}, "known_limit": "Against measurements of liquid metals on crystals with a gap, this method's works of separation did worse than predicting no change. They are those of ideal, clean faces, and can be many times the measured ones, above all on diamond, SiC and nitrides.", "warnings": ["Nothing tests how far the two crystals would react in time, or whether this interface could be grown. Other faces, endings or oxygen contents can give very different values."], "caution": "Some of these results are doubtful; see the notes after them.", "substrate": {"formula": "Na3As", "space_group": "P6_3/mmc", "lattice_lengths_A": [5.011, 5.011, 8.929], "face": "(0001)", "cells_in_the_ending": 1, "outer_planes_before_relaxing": "Na, NaAs at 1.5 Å", "on_the_relaxed_bare_face": "each element's outermost atom lies at a depth of 0.0 Å for Na and 1.4 Å for As", "hse06_gap_eV": 0.72, "r2scan_rvv10_gap_without_spin_orbit_coupling_eV": 0.69, "spin_orbit_coupling_included": true, "bare_ionisation_energy_eV": 2.9, "bare_electron_affinity_eV": 2.19}, "film": {"formula": "Pd", "space_group": "Fm-3m", "lattice_lengths_A": [3.897, 3.897, 3.897], "face": "(111)", "cells_in_the_ending": 1, "outer_planes_before_relaxing": "Pd, Pd at 2.3 Å", "note": "The lattice lengths are the unstrained crystal's, and the bare levels the strained film's.", "bare_work_function_eV": 5.3}, "fit": "13 cells of Pd(111) on 4 of Na₃As(0001), with [13-4] along [11-20], in 87.0 Å² and 158 atoms; the film is strained by +0.9% and +0.9% in the plane and −0.6% along its normal", "values": {"electron_barrier_eV": -0.27, "hole_barrier_eV": 0.98, "work_of_separation_J_per_m2": 1.37, "shortest_distance_across_A": 2.38, "interface_dipole_eV": 3.38}, "standard_errors": {"electron_barrier_eV": 0.27, "hole_barrier_eV": 0.27, "interface_dipole_eV": 0.27}, "definitions": {"electron_barrier_eV": "The substrate's conduction edge less the Fermi level.", "hole_barrier_eV": "The Fermi level less the substrate's valence edge.", "work_of_separation_J_per_m2": "The energy to part the interface into two relaxed slabs, with the film still strained.", "shortest_distance_across_A": "The shortest distance between an atom of the substrate and one of the film.", "interface_dipole_eV": "How far joining raises the film's levels against the substrate's, from where a common vacuum level puts them.", "standard_errors": "Rough allowances for tied endings, a field in a slab, charge in r²SCAN's bands or a semimetal's gap on the k-mesh. They aren't statistical, and leave out the method's own error."}, "search": ["the learned potential PET-MAD, with D3's dispersion, relaxed 32 placings, and has a work of separation of 1.47 J/m² for this one", "Na₃As ends, before relaxing and in one cell of its face, in Na, NaAs at 1.5 Å"], "other_endings": [], "bonding": "shortest distance across 2.38 Å (Pd–As, the film's atom first); contacts within 1.17 times their covalent radii and 0.7 Å of both atoms' shortest: Pd–As 4.6 per nm² at 2.38–2.67 Å, Pd–Na 24.1 per nm² at 2.61–3.49 Å", "structure": {"cell_A": [[10.021, 0.0, 0.0], [-5.011, 8.679, 0.0], [0.0, 0.0, 48.0]], "symbols": "Na Na As Na Na Na As Na Na Na As Na Na Na As Na Na Na As Na Na Na As Na Na Na As Na Na Na As Na Na Na As Na Na Na As Na Na Na As Na Na Na As Na Na Na As Na Na Na As Na Na Na As Na Na Na As Na Na Na As Na Na Na As Na Na Na As Na Na Na As Na Pd Pd Pd Pd Pd Pd Pd Pd Pd Pd Pd Pd Pd Pd Pd Pd Pd Pd Pd Pd Pd Pd Pd Pd Pd Pd Pd Pd Pd Pd Pd Pd Pd Pd Pd Pd Pd Pd Pd Pd Pd Pd Pd Pd Pd Pd Pd Pd Pd Pd Pd Pd Pd Pd Pd Pd Pd Pd Pd Pd Pd Pd Pd Pd Pd Pd Pd Pd Pd Pd Pd Pd Pd Pd Pd Pd Pd Pd", "substrate_atoms": 80, "positions_from_the_learned_potential_A": [[0.0, 2.89, 6.97], [-5.01, 8.68, 8.48], [2.51, 1.44, 8.4], [-0.01, 2.89, 9.97], [2.49, 1.44, 11.39], [0.0, 0.0, 12.91], [-0.0, 2.89, 12.91], [2.51, 1.45, 14.42], [-0.0, 2.89, 15.86], [0.0, 0.0, 17.37], [2.51, 1.45, 17.37], [-0.0, 2.89, 18.88], [2.51, 1.45, 20.33], [0.0, 0.0, 21.84], [-0.0, 2.89, 21.84], [2.48, 1.46, 23.36], [-0.6, 3.09, 24.66], [4.84, 8.56, 27.26], [2.4, 1.67, 28.12], [-0.13, 2.87, 27.52], [-2.5, 7.23, 6.97], [-2.5, 4.34, 8.48], [0.0, 5.78, 8.4], [-2.51, 7.23, 9.97], [-0.01, 5.78, 11.39], [-2.51, 4.34, 12.91], [-2.51, 7.23, 12.91], [-0.0, 5.79, 14.42], [-2.51, 7.23, 15.86], [-2.51, 4.34, 17.37], [-0.0, 5.79, 17.37], [-2.51, 7.23, 18.88], [-0.0, 5.79, 20.33], [-2.51, 4.34, 21.84], [-2.51, 7.23, 21.84], [0.28, 5.94, 23.55], [-2.58, 6.7, 24.72], [7.46, 4.16, 27.21], [-0.14, 5.75, 26.68], [-2.83, 6.87, 27.68], [5.01, 2.89, 6.97], [0.0, 8.68, 8.48], [7.52, 1.44, 8.4], [5.0, 2.89, 9.97], [7.5, 1.44, 11.39], [5.01, 0.0, 12.91], [5.01, 2.89, 12.91], [7.52, 1.45, 14.42], [5.01, 2.89, 15.86], [5.01, 0.0, 17.37], [7.52, 1.45, 17.37], [5.01, 2.89, 18.88], [7.52, 1.45, 20.33], [5.01, 0.0, 21.84], [5.01, 2.89, 21.84], [7.4, 1.31, 23.23], [5.46, 3.17, 24.68], [-0.22, 8.67, 27.24], [7.43, 1.43, 26.13], [5.08, 2.94, 27.57], [2.51, 7.23, 6.97], [2.51, 4.34, 8.48], [5.01, 5.78, 8.4], [2.5, 7.23, 9.97], [5.0, 5.78, 11.39], [2.51, 4.34, 12.91], [2.51, 7.23, 12.91], [5.01, 5.79, 14.42], [2.51, 7.23, 15.86], [2.51, 4.34, 17.37], [5.01, 5.79, 17.37], [2.51, 7.23, 18.88], [5.01, 5.79, 20.33], [2.51, 4.34, 21.84], [2.51, 7.23, 21.84], [4.9, 5.79, 23.22], [2.91, 7.43, 24.8], [2.58, 4.66, 27.23], [5.02, 5.76, 26.1], [2.25, 7.5, 27.61], [5.02, 2.52, 41.03], [5.4, 0.96, 38.79], [0.78, 8.08, 36.58], [5.01, 2.52, 34.36], [5.4, 0.97, 32.14], [6.62, 2.1, 29.88], [3.09, 4.52, 41.03], [3.47, 2.96, 38.79], [3.86, 1.41, 36.58], [3.07, 4.52, 34.36], [3.45, 2.98, 32.13], [4.62, 4.13, 29.97], [2.32, 1.85, 41.03], [2.7, 0.29, 38.79], [-1.92, 7.41, 36.58], [2.32, 1.86, 34.36], [2.71, 0.31, 32.17], [3.97, 1.4, 29.88], [1.16, 6.52, 41.03], [1.55, 4.96, 38.79], [1.93, 3.41, 36.58], [1.16, 6.51, 34.36], [1.49, 4.94, 32.04], [2.69, 6.08, 29.95], [0.39, 3.85, 41.03], [0.78, 2.29, 38.79], [1.16, 0.74, 36.58], [0.39, 3.86, 34.35], [0.79, 2.29, 32.15], [1.9, 3.43, 29.77], [-0.38, 1.18, 41.03], [5.02, 8.3, 38.79], [5.4, 6.75, 36.58], [-0.38, 1.18, 34.37], [5.03, 8.32, 32.14], [1.11, 0.68, 29.85], [-0.76, 8.53, 41.03], [-0.38, 6.97, 38.79], [0.0, 5.41, 36.58], [-0.76, 8.53, 34.37], [-0.35, 6.93, 32.15], [0.8, 8.07, 29.97], [-1.54, 5.86, 41.03], [-1.15, 4.3, 38.79], [-0.77, 2.74, 36.58], [-1.54, 5.87, 34.37], [-1.15, 4.35, 32.15], [-0.02, 5.5, 29.25], [7.71, 3.19, 41.03], [8.1, 1.63, 38.79], [8.48, 0.07, 36.58], [7.71, 3.2, 34.38], [8.09, 1.64, 32.2], [-0.79, 2.8, 30.04], [6.94, 0.52, 41.03], [2.32, 7.63, 38.79], [2.7, 6.08, 36.58], [6.94, 0.52, 34.39], [2.33, 7.63, 32.19], [8.46, 0.1, 29.95], [-3.46, 7.86, 41.03], [-3.08, 6.3, 38.79], [-2.69, 4.74, 36.58], [-3.47, 7.87, 34.38], [-3.1, 6.32, 32.18], [-1.86, 7.44, 30.02], [5.79, 5.19, 41.03], [6.17, 3.63, 38.79], [6.56, 2.07, 36.58], [5.78, 5.19, 34.38], [6.18, 3.64, 32.16], [-2.68, 4.79, 29.96], [3.86, 7.19, 41.03], [4.24, 5.63, 38.79], [4.63, 4.08, 36.58], [3.86, 7.19, 34.39], [4.23, 5.65, 32.19], [5.36, 6.74, 29.9]], "relaxed_positions_A": [[0.0, 2.89, 6.97], [-5.01, 8.68, 8.48], [2.51, 1.44, 8.4], [-0.01, 2.89, 9.97], [2.49, 1.44, 11.39], [0.0, 0.0, 12.91], [0.0, 2.89, 12.91], [2.51, 1.45, 14.42], [0.0, 2.89, 15.86], [0.0, 0.0, 17.37], [2.51, 1.45, 17.37], [0.0, 2.89, 18.88], [2.51, 1.45, 20.33], [0.0, 0.0, 21.84], [0.0, 2.89, 21.84], [2.48, 1.45, 23.35], [-0.59, 3.14, 24.69], [4.83, 8.57, 27.31], [2.41, 1.67, 28.13], [-0.11, 2.9, 27.55], [-2.5, 7.23, 6.97], [-2.5, 4.34, 8.48], [0.0, 5.78, 8.4], [-2.51, 7.23, 9.97], [-0.01, 5.78, 11.39], [-2.51, 4.34, 12.91], [-2.51, 7.23, 12.91], [0.0, 5.79, 14.42], [-2.51, 7.23, 15.86], [-2.51, 4.34, 17.37], [0.0, 5.79, 17.37], [-2.51, 7.23, 18.88], [0.0, 5.79, 20.33], [-2.51, 4.34, 21.84], [-2.51, 7.23, 21.84], [0.29, 5.95, 23.55], [-2.55, 6.66, 24.74], [7.47, 4.16, 27.24], [-0.12, 5.76, 26.61], [-2.83, 6.86, 27.71], [5.01, 2.89, 6.97], [0.0, 8.68, 8.48], [7.52, 1.44, 8.4], [5.0, 2.89, 9.97], [7.5, 1.44, 11.39], [5.01, 0.0, 12.91], [5.01, 2.89, 12.91], [7.52, 1.45, 14.42], [5.01, 2.89, 15.86], [5.01, 0.0, 17.37], [7.52, 1.45, 17.37], [5.01, 2.89, 18.88], [7.52, 1.45, 20.33], [5.01, 0.0, 21.84], [5.01, 2.89, 21.84], [7.42, 1.29, 23.25], [5.46, 3.17, 24.69], [-0.23, 8.64, 27.28], [7.44, 1.43, 26.14], [5.11, 2.93, 27.62], [2.51, 7.23, 6.97], [2.51, 4.34, 8.48], [5.01, 5.78, 8.4], [2.5, 7.23, 9.97], [5.0, 5.78, 11.39], [2.51, 4.34, 12.91], [2.51, 7.23, 12.91], [5.01, 5.79, 14.42], [2.51, 7.23, 15.86], [2.51, 4.34, 17.37], [5.01, 5.79, 17.37], [2.51, 7.23, 18.88], [5.01, 5.79, 20.33], [2.51, 4.34, 21.84], [2.51, 7.23, 21.84], [4.89, 5.81, 23.23], [2.84, 7.4, 24.84], [2.58, 4.66, 27.27], [5.01, 5.75, 26.11], [2.24, 7.51, 27.68], [4.96, 2.51, 41.07], [5.34, 0.95, 38.84], [0.72, 8.07, 36.63], [4.98, 2.52, 34.4], [5.4, 0.98, 32.18], [6.63, 2.09, 29.93], [3.03, 4.51, 41.07], [3.42, 2.95, 38.84], [3.8, 1.4, 36.63], [3.04, 4.52, 34.39], [3.46, 2.98, 32.16], [4.65, 4.14, 30.0], [2.26, 1.84, 41.07], [2.65, 0.28, 38.84], [-1.98, 7.4, 36.63], [2.3, 1.85, 34.4], [2.72, 0.31, 32.2], [3.98, 1.41, 29.91], [1.11, 6.51, 41.07], [1.49, 4.95, 38.84], [1.87, 3.4, 36.63], [1.15, 6.5, 34.4], [1.5, 4.93, 32.07], [2.71, 6.07, 29.99], [0.33, 3.84, 41.07], [0.72, 2.28, 38.84], [1.1, 0.73, 36.63], [0.37, 3.86, 34.38], [0.79, 2.29, 32.17], [1.91, 3.42, 29.8], [-0.44, 1.17, 41.07], [4.96, 8.29, 38.84], [5.34, 6.74, 36.63], [-0.4, 1.19, 34.42], [5.04, 8.33, 32.18], [1.13, 0.68, 29.88], [-0.82, 8.52, 41.07], [-0.44, 6.96, 38.84], [-0.05, 5.4, 36.63], [-0.78, 8.51, 34.41], [-0.34, 6.93, 32.18], [0.81, 8.07, 30.0], [-1.59, 5.85, 41.07], [-1.21, 4.29, 38.84], [-0.82, 2.73, 36.63], [-1.56, 5.86, 34.41], [-1.14, 4.35, 32.18], [-0.01, 5.49, 29.27], [7.66, 3.17, 41.07], [8.04, 1.61, 38.84], [8.43, 0.06, 36.63], [7.69, 3.2, 34.42], [8.09, 1.65, 32.25], [-0.79, 2.79, 30.07], [6.89, 0.5, 41.07], [2.26, 7.62, 38.84], [2.65, 6.07, 36.63], [6.91, 0.52, 34.43], [2.34, 7.64, 32.23], [8.48, 0.1, 30.0], [-3.52, 7.85, 41.07], [-3.14, 6.29, 38.84], [-2.75, 4.73, 36.63], [-3.49, 7.87, 34.42], [-3.09, 6.32, 32.21], [-1.84, 7.44, 30.06], [5.73, 5.18, 41.07], [6.12, 3.62, 38.84], [6.5, 2.06, 36.63], [5.75, 5.19, 34.42], [6.18, 3.64, 32.2], [-2.67, 4.78, 29.98], [3.8, 7.18, 41.07], [4.19, 5.62, 38.84], [4.57, 4.07, 36.63], [3.84, 7.21, 34.44], [4.24, 5.66, 32.24], [5.38, 6.74, 29.95]], "largest_force_eV_per_A": 0.02}, "notes_on_the_results": {"warnings": ["The Fermi level has reached r²SCAN's own conduction band, whose carriers hold it back, so the barriers are less sure. The edges are read just behind the relaxed atoms.", "A negative barrier's size isn't reliable, since the edges were corrected after the charge had settled, and the k-mesh misses the band's extremum. It means that there is little or no barrier, and that the other is about the gap.", "The joined cell has rearranged, moving an atom of As in Na₃As by 1.8 Å, and another search could end elsewhere."]}, "run_times": ["structure search with the learned potential PET-MAD and D3 (158 atoms): 328 s on 16 vCPUs (AMD EPYC).", "r²SCAN+rVV10 potentials and edges of a bulk crystal in our DFT code (8 atoms): 5 s on 16 vCPUs (AMD EPYC).", "HSE06 band edges of a bulk crystal in our DFT code (8 atoms): 8 s on 16 vCPUs (Intel Xeon).", "r²SCAN+rVV10 relaxation of a slab in our DFT code, 3 runs (78 to 158 atoms): 84 to 1,117 s each on 16 vCPUs (Intel Xeon).", "r²SCAN+rVV10 single point of a slab in our DFT code (158 atoms): 366 s on 60 vCPUs (Intel Xeon).", "r²SCAN+rVV10 single point of a slab in our DFT code, 2 runs (78 to 80 atoms): 212 to 261 s each on 16 vCPUs (Intel Xeon)."]}